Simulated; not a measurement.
{"material": "I4/mmm SrGa₄(112) on Pnma MgB₄(101)", "family": "metals on semiconductors and insulators", "design": {"substrate": "MgB4", "film": "SrGa4", "fit": 1}, "method": "One abrupt interface between two stoichiometric slabs in vacuum, at 0 K, with the film strained to the substrate. Indices are on the axes of each space group's standard setting. Each crystal was relaxed beforehand in r²SCAN+rVV10 in VASP. The learned potential PET-MAD ranked its faces and endings, and with D3 chose the arrangement, and but for magnetic metals and some other magnets set the film's thinning and inner displacements and each slab's far face, which DFT holds as they are. r²SCAN+rVV10 in our DFT code (PAW, 480 eV, dipole correction) relaxed up to 6 Å on each side of the interface, and the same atoms of each slab alone, for up to three pairs of endings. The values are those of the pair with the highest work of separation less the cost of its two cuts, which is the potential's less what the bare slabs gain in DFT. Band edges are those of the unstrained bulk crystals in HSE06, plus any spin–orbit shift from r²SCAN in VASP, lined up by the atoms' potentials in each slab's middle, and followed to the interface along any field there.", "check_against_measurements": {"summary": "The barriers were compared with published measurements on 249 pairs, whatever face was measured and with a pair's two barriers related by its measured gap, and were 0.45 eV off for electrons and 0.53 for holes (root mean square), with the largest misses on wide gaps. Their differences between two substrates under one metal beat predicting none, though for electrons only narrowly without the gaps of over 5 eV, but those between two metals on one substrate didn't: they were 0.44 eV off against 0.38, though 70% of those measured at 0.2 eV or more had the right sign. The works were compared with those of 62 pairs, mostly from liquid drops on ceramics or glass and then raised by 28% (the median by which the solid metals' calculated surface energies exceed their liquids' measured surface tensions), and were 0.76 J/m² too high on average, most of all on nitrides, SiC and diamond, and their differences were worse than predicting none (1.04 against 0.54 J/m²). The dipole is unchecked. Where two metals' barriers were calculated to differ by 0.65 eV or more, the measured difference was typically a third of that, so a ranking of metals is the calculation's, and may not hold in real contacts. The 25 electron barriers that were calculated at 0.6 eV or less, with 1.5 eV or more for holes, were 0.5 eV too low on average. About a fifth of the library was added after this comparison: most of its magnets, ordered alloys and semimetals, every crystal of over 24 atoms, and those with Pr, Nd or a noble gas. Eleven electron barriers with those metals, seven of them Cr's, were then 0.77 eV off, or 0.43 without Cr on BN, which was 2.2 eV too low. Three more were stopped unfinished.", "properties": {"electron barrier": {"bar": "missed, with an error in a change of substrate of 0.63 eV, against a bar of 0.40 and 1.31 for predicting no change", "least_change_taken_as_resolved": "0.65 eV"}, "hole barrier": {"bar": "missed, with an error in a change of substrate of 0.80 eV, against a bar of 0.40 and 1.71 for predicting no change", "least_change_taken_as_resolved": "0.8 eV"}}, "failed": {"a barrier's change between two metals on one substrate": "an error of 0.44 eV, against a bar of 0.40 and 0.38 for predicting no change", "work of separation": "an error in a change of 1.04 J/m², against a bar of 0.45 and 0.54 for predicting no change"}}, "known_limit": "Against measurements of liquid metals on crystals with a gap, this method's works of separation did worse than predicting no change. They are those of ideal, clean faces, and can be many times the measured ones, above all on diamond, SiC and nitrides.", "warnings": ["Nothing tests how far the two crystals would react in time, or whether this interface could be grown. Other faces, endings or oxygen contents can give very different values."], "caution": "Some of these results are doubtful; see the notes after them.", "substrate": {"formula": "MgB4", "space_group": "Pnma", "lattice_lengths_A": [5.467, 4.377, 7.393], "face": "(101)", "cells_in_the_ending": 1, "outer_planes_before_relaxing": "MgB, Mg at 0.5 Å, B₃ at 1.0 Å, B₄ at 1.5 Å", "on_the_relaxed_bare_face": "each element's outermost atom lies at a depth of 0.0 Å for Mg and 0.2 Å for B", "hse06_gap_eV": 0.67, "r2scan_rvv10_gap_without_spin_orbit_coupling_eV": 0.44, "spin_orbit_coupling_included": false, "bare_ionisation_energy_eV": 2.85, "bare_electron_affinity_eV": 2.18}, "film": {"formula": "SrGa4", "space_group": "I4/mmm", "lattice_lengths_A": [4.405, 4.405, 10.643], "face": "(112)", "cells_in_the_ending": 1, "outer_planes_before_relaxing": "Ga, SrGa₂ at 0.6 Å, Ga at 1.3 Å, Ga at 2.7 Å", "on_the_relaxed_bare_face": "each element's outermost atom lies at a depth of 0.0 Å for Ga and 0.4 Å for Sr", "note": "The lattice lengths are the unstrained crystal's, and the bare levels the strained film's.", "bare_work_function_eV": 3.82}, "fit": "2 cells of SrGa₄(112) on 2 of MgB₄(101), with [3-1-1] along [010], in 80.5 Å² and 250 atoms; the film is strained by +5.0% and −0.2% in the plane and −1.3% along its normal", "values": {"electron_barrier_eV": 1.04, "hole_barrier_eV": -0.37, "work_of_separation_J_per_m2": 1.88, "shortest_distance_across_A": 2.16, "interface_dipole_eV": 0.6}, "standard_errors": {"electron_barrier_eV": 0.37, "hole_barrier_eV": 0.37, "interface_dipole_eV": 0.37}, "definitions": {"electron_barrier_eV": "The substrate's conduction edge less the Fermi level.", "hole_barrier_eV": "The Fermi level less the substrate's valence edge.", "work_of_separation_J_per_m2": "The energy to part the interface into two relaxed slabs, with the film still strained.", "shortest_distance_across_A": "The shortest distance between an atom of the substrate and one of the film.", "interface_dipole_eV": "How far joining raises the film's levels against the substrate's, from where a common vacuum level puts them.", "standard_errors": "Rough allowances for tied endings, a field in a slab, charge in r²SCAN's bands or a semimetal's gap on the k-mesh. They aren't statistical, and leave out the method's own error."}, "search": ["the learned potential PET-MAD, with D3's dispersion, relaxed 32 placings, and has a work of separation of 1.96 J/m² for this one", "MgB₄ ends, before relaxing and in one cell of its face, in MgB, Mg at 0.5 Å, B₃ at 1.0 Å, B₄ at 1.5 Å", "SrGa₄ ends, before relaxing and in one cell of its face, in Ga, SrGa₂ at 0.6 Å, Ga at 1.3 Å, Ga at 2.7 Å"], "other_endings": [], "bonding": "shortest distance across 2.16 Å (Ga–B, the film's atom first); contacts within 1.17 times their covalent radii and 0.7 Å of both atoms' shortest: Ga–B 3.7 per nm² at 2.16–2.24 Å, Ga–Mg 8.7 per nm² at 2.67–2.97 Å, Sr–B 3.7 per nm² at 2.96–3.05 Å, Sr–Mg 2.5 per nm² at 3.24–3.58 Å", "structure": {"cell_A": [[8.754, 0.0, 0.0], [0.0, 9.195, 0.0], [0.0, 0.0, 48.0]], "symbols": "B Mg Mg B B B B B B B B B B B B B B Mg Mg B B Mg Mg B B B B B B B B B B B B B B Mg Mg B B Mg Mg B B B B B B B B B B B B B B Mg Mg B B Mg Mg B B B B B B B B B B B B B B Mg Mg B B Mg Mg B B B B B B B B B B B B B B Mg Mg B B Mg Mg B B B B B B B B B B B B B B Mg Mg B B Mg Mg B B B B B B B B B B B B B B Mg Mg B B Mg Mg B B B B B B B B B B B B B B Mg Mg B B Mg Mg B B B B B B B B B B B B B B Mg Mg B B Mg Mg B B B B B B B B B B B B B B Mg Mg B Ga Sr Ga Ga Ga Ga Sr Ga Ga Ga Ga Sr Ga Ga Ga Ga Sr Ga Ga Ga Ga Sr Ga Ga Ga Ga Sr Ga Ga Ga Ga Sr Ga Ga Ga Ga Sr Ga Ga Ga Ga Sr Ga Ga Ga Ga Sr Ga Ga Ga", "substrate_atoms": 200, "positions_from_the_learned_potential_A": [[1.1, 1.34, 6.93], [3.28, 8.07, 6.96], [1.05, 3.66, 6.85], [3.28, 4.79, 7.62], [4.1, 0.98, 7.66], [2.47, 0.98, 7.66], [1.09, 7.32, 7.87], [1.09, 9.06, 8.09], [4.12, 6.3, 8.16], [2.43, 6.3, 8.16], [0.25, 4.69, 8.83], [1.93, 4.69, 8.82], [3.28, 1.93, 8.99], [3.28, 3.66, 9.05], [0.26, 0.79, 9.41], [1.94, 0.79, 9.41], [1.09, 6.2, 9.38], [3.28, 7.73, 9.98], [1.1, 2.89, 10.26], [3.28, 0.85, 10.44], [1.09, 6.79, 11.03], [3.29, 4.77, 11.14], [1.09, 9.09, 11.54], [3.28, 1.47, 12.06], [4.12, 6.84, 12.07], [2.44, 6.84, 12.07], [1.09, 4.0, 12.38], [1.09, 5.73, 12.52], [4.12, 2.99, 12.63], [2.44, 2.99, 12.63], [0.25, 1.38, 13.25], [1.93, 1.38, 13.25], [3.28, 7.83, 13.36], [3.28, 0.37, 13.5], [0.25, 6.72, 13.8], [1.93, 6.72, 13.8], [1.09, 2.89, 13.82], [3.28, 4.47, 14.33], [1.09, 8.78, 14.72], [3.28, 6.78, 14.83], [1.09, 3.53, 15.44], [3.28, 1.53, 15.55], [1.09, 5.84, 15.94], [3.28, 7.42, 16.45], [4.12, 3.59, 16.47], [2.44, 3.59, 16.47], [1.09, 0.75, 16.77], [1.09, 2.48, 16.91], [4.12, 8.93, 17.02], [2.44, 8.93, 17.02], [0.25, 7.32, 17.64], [1.93, 7.32, 17.64], [3.28, 4.58, 17.75], [3.28, 6.31, 17.89], [0.25, 3.47, 18.2], [1.93, 3.47, 18.2], [1.09, 8.84, 18.21], [3.28, 1.22, 18.73], [1.09, 5.53, 19.12], [3.28, 3.53, 19.23], [1.09, 0.28, 19.83], [3.28, 7.47, 19.95], [1.09, 2.58, 20.34], [3.28, 4.17, 20.85], [4.12, 0.34, 20.87], [2.44, 0.34, 20.87], [1.09, 6.69, 21.17], [1.09, 8.43, 21.31], [4.12, 5.68, 21.42], [2.44, 5.68, 21.42], [0.25, 4.07, 22.04], [1.93, 4.07, 22.04], [3.28, 1.33, 22.15], [3.28, 3.06, 22.29], [0.25, 0.22, 22.59], [1.93, 0.22, 22.59], [1.09, 5.58, 22.61], [3.29, 7.17, 23.13], [1.1, 2.27, 23.59], [3.28, 0.31, 23.64], [1.1, 6.19, 24.25], [3.25, 4.18, 24.42], [1.13, 8.49, 24.74], [3.27, 0.97, 25.26], [4.14, 6.27, 25.23], [2.45, 6.27, 25.28], [1.08, 3.45, 25.71], [1.09, 5.17, 25.79], [4.12, 2.43, 25.89], [2.44, 2.46, 26.0], [0.24, 0.78, 26.39], [1.93, 0.8, 26.45], [3.32, 7.26, 26.5], [3.29, 8.99, 26.68], [0.28, 6.2, 27.08], [1.96, 6.18, 27.06], [0.98, 2.23, 27.07], [3.77, 3.77, 27.78], [1.19, 8.36, 27.88], [3.37, 6.13, 27.97], [5.47, 1.34, 6.93], [7.66, 8.07, 6.96], [5.43, 3.66, 6.85], [7.66, 4.79, 7.62], [8.48, 0.98, 7.66], [6.85, 0.98, 7.66], [5.47, 7.32, 7.87], [5.47, 9.06, 8.09], [8.5, 6.3, 8.16], [6.81, 6.3, 8.16], [4.62, 4.69, 8.83], [6.31, 4.69, 8.82], [7.66, 1.93, 8.99], [7.66, 3.66, 9.05], [4.63, 0.79, 9.41], [6.31, 0.79, 9.41], [5.47, 6.2, 9.38], [7.66, 7.73, 9.98], [5.47, 2.89, 10.26], [7.66, 0.85, 10.44], [5.47, 6.79, 11.03], [7.66, 4.77, 11.14], [5.47, 9.09, 11.54], [7.66, 1.47, 12.06], [8.5, 6.84, 12.07], [6.82, 6.84, 12.07], [5.47, 4.0, 12.38], [5.47, 5.73, 12.52], [8.5, 2.99, 12.63], [6.82, 2.99, 12.63], [4.63, 1.38, 13.25], [6.31, 1.38, 13.25], [7.66, 7.83, 13.36], [7.66, 0.37, 13.5], [4.63, 6.72, 13.8], [6.31, 6.72, 13.8], [5.47, 2.89, 13.82], [7.66, 4.47, 14.33], [5.47, 8.78, 14.72], [7.66, 6.78, 14.83], [5.47, 3.53, 15.44], [7.66, 1.53, 15.55], [5.47, 5.84, 15.94], [7.66, 7.42, 16.45], [8.5, 3.59, 16.47], [6.82, 3.59, 16.47], [5.47, 0.75, 16.77], [5.47, 2.48, 16.91], [8.5, 8.93, 17.02], [6.82, 8.93, 17.02], [4.63, 7.32, 17.64], [6.31, 7.32, 17.64], [7.66, 4.58, 17.75], [7.66, 6.31, 17.89], [4.63, 3.47, 18.2], [6.31, 3.47, 18.2], [5.47, 8.84, 18.21], [7.66, 1.22, 18.73], [5.47, 5.53, 19.12], [7.66, 3.53, 19.23], [5.47, 0.28, 19.83], [7.66, 7.47, 19.95], [5.47, 2.58, 20.34], [7.66, 4.17, 20.85], [8.5, 0.34, 20.87], [6.82, 0.34, 20.87], [5.47, 6.69, 21.17], [5.47, 8.43, 21.31], [8.5, 5.68, 21.42], [6.82, 5.68, 21.42], [4.63, 4.07, 22.04], [6.31, 4.07, 22.04], [7.66, 1.33, 22.15], [7.66, 3.06, 22.29], [4.63, 0.22, 22.59], [6.31, 0.22, 22.59], [5.47, 5.58, 22.61], [7.68, 7.17, 23.13], [5.47, 2.29, 23.53], [7.66, 0.28, 23.62], [5.49, 6.21, 24.21], [7.71, 4.22, 24.36], [5.46, 8.53, 24.7], [7.66, 0.92, 25.21], [8.52, 6.29, 25.3], [6.84, 6.27, 25.25], [5.47, 3.42, 25.59], [5.49, 5.14, 25.67], [8.49, 2.42, 25.83], [6.82, 2.41, 25.78], [4.63, 0.81, 26.49], [6.32, 0.8, 26.45], [7.65, 7.26, 26.54], [7.65, 8.99, 26.69], [4.66, 6.07, 26.93], [6.33, 6.06, 26.96], [5.52, 2.29, 26.99], [7.31, 3.82, 27.65], [5.51, 8.13, 27.65], [7.63, 6.14, 28.0], [2.54, 9.07, 41.15], [5.65, 1.16, 40.75], [2.51, 2.44, 40.74], [0.03, 9.07, 40.7], [8.68, 2.6, 40.35], [8.24, 7.61, 38.55], [2.47, 9.1, 37.94], [8.0, 1.05, 38.13], [1.33, 3.33, 38.08], [1.12, 6.0, 37.41], [0.56, 1.89, 36.01], [7.92, 8.02, 35.36], [0.27, 4.53, 35.4], [6.82, 2.33, 35.32], [2.15, 0.36, 34.72], [5.99, 0.79, 33.3], [0.28, 2.34, 32.66], [1.33, 8.12, 32.68], [3.54, 1.29, 32.67], [7.54, 8.38, 32.09], [2.76, 8.96, 30.61], [1.26, 5.64, 29.89], [2.79, 2.5, 30.22], [0.19, 9.19, 30.21], [0.52, 2.33, 29.22], [6.91, 4.47, 41.15], [1.27, 5.76, 40.75], [6.88, 7.04, 40.74], [4.41, 4.47, 40.7], [4.31, 7.2, 40.35], [3.86, 3.01, 38.55], [6.84, 4.51, 37.94], [3.62, 5.65, 38.13], [5.71, 7.92, 38.08], [5.5, 1.4, 37.41], [4.94, 6.49, 36.01], [3.55, 3.42, 35.36], [4.64, 9.12, 35.4], [2.45, 6.92, 35.32], [6.53, 4.96, 34.72], [1.59, 5.48, 33.34], [4.61, 6.97, 32.81], [5.77, 3.43, 32.74], [7.86, 5.78, 32.59], [3.22, 3.9, 32.3], [7.19, 4.2, 30.56], [5.85, 1.35, 29.82], [6.86, 6.95, 29.88], [4.66, 4.62, 30.34], [4.17, 7.1, 29.72]], "relaxed_positions_A": [[1.1, 1.34, 6.93], [3.28, 8.07, 6.96], [1.05, 3.66, 6.85], [3.28, 4.79, 7.62], [4.1, 0.98, 7.66], [2.47, 0.98, 7.66], [1.09, 7.32, 7.87], [1.09, 9.06, 8.09], [4.12, 6.3, 8.16], [2.43, 6.3, 8.16], [0.25, 4.69, 8.83], [1.93, 4.69, 8.82], [3.28, 1.93, 8.99], [3.28, 3.66, 9.05], [0.26, 0.79, 9.41], [1.94, 0.79, 9.41], [1.09, 6.2, 9.38], [3.28, 7.73, 9.98], [1.1, 2.89, 10.26], [3.28, 0.85, 10.44], [1.09, 6.79, 11.03], [3.29, 4.77, 11.14], [1.09, 9.09, 11.54], [3.28, 1.47, 12.06], [4.12, 6.84, 12.07], [2.44, 6.84, 12.07], [1.09, 4.0, 12.38], [1.09, 5.73, 12.52], [4.12, 2.99, 12.63], [2.44, 2.99, 12.63], [0.25, 1.38, 13.25], [1.93, 1.38, 13.25], [3.28, 7.83, 13.36], [3.28, 0.37, 13.5], [0.25, 6.72, 13.8], [1.93, 6.72, 13.8], [1.09, 2.89, 13.82], [3.28, 4.47, 14.33], [1.09, 8.78, 14.72], [3.28, 6.78, 14.83], [1.09, 3.53, 15.44], [3.28, 1.53, 15.55], [1.09, 5.84, 15.94], [3.28, 7.42, 16.45], [4.12, 3.59, 16.47], [2.44, 3.59, 16.47], [1.09, 0.75, 16.77], [1.09, 2.48, 16.91], [4.12, 8.93, 17.02], [2.44, 8.93, 17.02], [0.25, 7.32, 17.64], [1.93, 7.32, 17.64], [3.28, 4.58, 17.75], [3.28, 6.31, 17.89], [0.25, 3.47, 18.2], [1.93, 3.47, 18.2], [1.09, 8.84, 18.21], [3.28, 1.22, 18.73], [1.09, 5.53, 19.12], [3.28, 3.53, 19.23], [1.09, 0.28, 19.83], [3.28, 7.47, 19.95], [1.09, 2.58, 20.34], [3.28, 4.17, 20.85], [4.12, 0.34, 20.87], [2.44, 0.34, 20.87], [1.09, 6.69, 21.17], [1.09, 8.43, 21.31], [4.12, 5.68, 21.42], [2.44, 5.68, 21.42], [0.25, 4.07, 22.04], [1.93, 4.07, 22.04], [3.28, 1.33, 22.15], [3.28, 3.06, 22.29], [0.25, 0.22, 22.59], [1.93, 0.22, 22.59], [1.09, 5.58, 22.61], [3.28, 7.14, 23.15], [1.1, 2.26, 23.58], [3.28, 0.29, 23.64], [1.11, 6.21, 24.24], [3.25, 4.16, 24.45], [1.12, 8.5, 24.75], [3.28, 0.93, 25.28], [4.14, 6.25, 25.23], [2.45, 6.26, 25.28], [1.09, 3.44, 25.66], [1.1, 5.17, 25.76], [4.12, 2.41, 25.87], [2.44, 2.45, 25.98], [0.24, 0.78, 26.38], [1.93, 0.8, 26.45], [3.32, 7.24, 26.52], [3.29, 8.98, 26.72], [0.28, 6.18, 27.06], [1.96, 6.18, 27.04], [0.99, 2.26, 27.03], [3.82, 3.76, 27.78], [1.14, 8.36, 27.85], [3.38, 6.12, 27.97], [5.47, 1.34, 6.93], [7.66, 8.07, 6.96], [5.43, 3.66, 6.85], [7.66, 4.79, 7.62], [8.48, 0.98, 7.66], [6.85, 0.98, 7.66], [5.47, 7.32, 7.87], [5.47, 9.06, 8.09], [8.5, 6.3, 8.16], [6.81, 6.3, 8.16], [4.62, 4.69, 8.83], [6.31, 4.69, 8.82], [7.66, 1.93, 8.99], [7.66, 3.66, 9.05], [4.63, 0.79, 9.41], [6.31, 0.79, 9.41], [5.47, 6.2, 9.38], [7.66, 7.73, 9.98], [5.47, 2.89, 10.26], [7.66, 0.85, 10.44], [5.47, 6.79, 11.03], [7.66, 4.77, 11.14], [5.47, 9.09, 11.54], [7.66, 1.47, 12.06], [8.5, 6.84, 12.07], [6.82, 6.84, 12.07], [5.47, 4.0, 12.38], [5.47, 5.73, 12.52], [8.5, 2.99, 12.63], [6.82, 2.99, 12.63], [4.63, 1.38, 13.25], [6.31, 1.38, 13.25], [7.66, 7.83, 13.36], [7.66, 0.37, 13.5], [4.63, 6.72, 13.8], [6.31, 6.72, 13.8], [5.47, 2.89, 13.82], [7.66, 4.47, 14.33], [5.47, 8.78, 14.72], [7.66, 6.78, 14.83], [5.47, 3.53, 15.44], [7.66, 1.53, 15.55], [5.47, 5.84, 15.94], [7.66, 7.42, 16.45], [8.5, 3.59, 16.47], [6.82, 3.59, 16.47], [5.47, 0.75, 16.77], [5.47, 2.48, 16.91], [8.5, 8.93, 17.02], [6.82, 8.93, 17.02], [4.63, 7.32, 17.64], [6.31, 7.32, 17.64], [7.66, 4.58, 17.75], [7.66, 6.31, 17.89], [4.63, 3.47, 18.2], [6.31, 3.47, 18.2], [5.47, 8.84, 18.21], [7.66, 1.22, 18.73], [5.47, 5.53, 19.12], [7.66, 3.53, 19.23], [5.47, 0.28, 19.83], [7.66, 7.47, 19.95], [5.47, 2.58, 20.34], [7.66, 4.17, 20.85], [8.5, 0.34, 20.87], [6.82, 0.34, 20.87], [5.47, 6.69, 21.17], [5.47, 8.43, 21.31], [8.5, 5.68, 21.42], [6.82, 5.68, 21.42], [4.63, 4.07, 22.04], [6.31, 4.07, 22.04], [7.66, 1.33, 22.15], [7.66, 3.06, 22.29], [4.63, 0.22, 22.59], [6.31, 0.22, 22.59], [5.47, 5.58, 22.61], [7.68, 7.13, 23.15], [5.47, 2.28, 23.51], [7.66, 0.26, 23.62], [5.49, 6.22, 24.2], [7.7, 4.19, 24.4], [5.48, 8.54, 24.7], [7.65, 0.89, 25.22], [8.53, 6.27, 25.29], [6.84, 6.25, 25.25], [5.47, 3.4, 25.55], [5.49, 5.13, 25.64], [8.48, 2.41, 25.82], [6.81, 2.38, 25.76], [4.63, 0.8, 26.47], [6.32, 0.79, 26.44], [7.66, 7.24, 26.55], [7.66, 8.98, 26.71], [4.66, 6.08, 26.92], [6.33, 6.08, 26.95], [5.52, 2.3, 26.99], [7.25, 3.83, 27.63], [5.48, 8.13, 27.63], [7.64, 6.12, 28.0], [2.52, 9.11, 41.2], [5.63, 1.2, 40.79], [2.49, 2.48, 40.78], [0.01, 9.11, 40.74], [8.66, 2.64, 40.39], [8.22, 7.65, 38.59], [2.45, 9.14, 37.98], [7.98, 1.09, 38.17], [1.31, 3.37, 38.12], [1.1, 6.04, 37.45], [0.54, 1.93, 36.05], [7.9, 8.06, 35.41], [0.25, 4.57, 35.45], [6.81, 2.37, 35.37], [2.13, 0.4, 34.76], [5.96, 0.83, 33.33], [0.29, 2.34, 32.68], [1.31, 8.15, 32.71], [3.52, 1.34, 32.7], [7.54, 8.43, 32.07], [2.79, 8.95, 30.64], [1.28, 5.68, 29.9], [2.79, 2.51, 30.25], [0.23, 9.23, 30.21], [0.51, 2.41, 29.21], [6.89, 4.51, 41.2], [1.25, 5.8, 40.79], [6.87, 7.08, 40.78], [4.39, 4.51, 40.74], [4.29, 7.24, 40.39], [3.84, 3.05, 38.59], [6.83, 4.55, 37.98], [3.6, 5.69, 38.17], [5.69, 7.96, 38.12], [5.48, 1.44, 37.45], [4.92, 6.53, 36.05], [3.53, 3.46, 35.41], [4.63, 9.16, 35.45], [2.43, 6.96, 35.37], [6.51, 5.0, 34.76], [1.55, 5.52, 33.39], [4.6, 6.99, 32.84], [5.77, 3.46, 32.77], [7.83, 5.83, 32.59], [3.2, 3.94, 32.31], [7.22, 4.17, 30.58], [5.82, 1.34, 29.77], [6.88, 6.95, 29.9], [4.71, 4.59, 30.39], [4.18, 7.04, 29.75]], "largest_force_eV_per_A": 0.027}, "notes_on_the_results": {"warnings": ["Alone, the slab of MgB₄ has states deep in its gap, as a face that isn't fully reconstructed does. Its bare levels, the dipole and the work may therefore be far from a real surface's, and so may the line-up where the crystals hardly bond.", "The Fermi level has reached r²SCAN's own valence band, whose carriers hold it back, so the barriers are less sure. The edges are read just behind the relaxed atoms.", "A negative barrier's size isn't reliable, since the edges were corrected after the charge had settled, and the k-mesh misses the band's extremum. It means that there is little or no barrier, and that the other is about the gap."]}, "run_times": ["structure search with the learned potential PET-MAD and D3 (250 atoms): 628 s on 16 vCPUs (AMD EPYC).", "r²SCAN+rVV10 potentials and edges of a bulk crystal in our DFT code (20 atoms): 4 s on 16 vCPUs (AMD EPYC).", "HSE06 band edges of a bulk crystal in our DFT code (20 atoms): 6 s on 16 vCPUs (AMD EPYC).", "r²SCAN+rVV10 relaxation of a slab in our DFT code, 3 runs (50 to 250 atoms): 44 to 452 s each on 16 vCPUs (Intel Xeon).", "r²SCAN+rVV10 single point of a slab in our DFT code, 3 runs (50 to 250 atoms): 72 to 535 s each on 16 vCPUs (Intel Xeon)."]}